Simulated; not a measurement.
{"material": "R-3c GaBO₃(10-14) on C2/c SrGeO₃(10-1)", "family": "junctions of semiconductors and insulators", "design": {"substrate": "SrGeO3", "film": "GaBO3", "fit": 1}, "method": "One abrupt interface between two stoichiometric slabs in vacuum, at 0 K, with the film strained to the substrate. Indices are on the axes of each space group's standard setting. Each crystal was relaxed beforehand in r²SCAN+rVV10 in VASP. The learned potential PET-MAD ranked its faces and endings, and with D3 chose the arrangement, and but for magnetic metals and some other magnets set the film's thinning and inner displacements and each slab's far face, which DFT holds as they are. r²SCAN+rVV10 in our DFT code (PAW, 480 eV, dipole correction) relaxed up to 6 Å on each side of the interface, and the same atoms of each slab alone, for up to three pairs of endings. The values are those of the pair with the highest work of separation less the cost of its two cuts, which is the potential's less what the bare slabs gain in DFT. Band edges are those of the unstrained bulk crystals in HSE06, plus any spin–orbit shift from r²SCAN in VASP, lined up by the atoms' potentials in each slab's middle, and followed to the interface along any field there.", "check_against_measurements": {"summary": "The valence offsets were compared with published measurements on 103 pairs, whatever face was measured, and the conduction offsets on 40, many of them derived from measured gaps. They were 0.91 and 0.93 eV off (root mean square). Half of the valence offsets were within 0.38 eV, but 19 missed by over 1 eV, and the worst by 3.9 eV. Sorted afterwards, those with a face that is said to be made neutral by a partly filled plane, or with a warning of a field, did no better than predicting no change, and those with a gap of over 6 eV were about 1.2 eV off. The work and the dipole are unchecked. About a fifth of the library was added after this comparison: most of its magnets, ordered alloys and semimetals, every crystal of over 24 atoms, and those with Pr, Nd or a noble gas.", "properties": {"valence offset": {"bar": "missed, with a mean error in a change of 0.92 eV, against a bar of 0.35 and 1.76 for predicting no change", "least_change_taken_as_resolved": "0.95 eV"}, "conduction offset": {"bar": "missed, with a mean error in a change of 0.70 eV, against a bar of 0.35 and 1.42 for predicting no change", "least_change_taken_as_resolved": "0.95 eV"}}}, "known_limit": "Our DFT code often warns that a k-mesh, which is shifted off Γ, lacks the crystal's symmetry. For 107 bulk crystals with that warning, the HSE06 gaps were within 0.1 eV of VASP's. Its effect on the slabs is untested.", "warnings": ["Only those faces of SrGeO₃ that have small cells were tried, so it may have one of lower energy.", "Nothing tests how far the two crystals would react in time, or whether this interface could be grown. Other faces, endings or oxygen contents can give very different values."], "caution": "Some of these results are doubtful; see the notes after them.", "substrate": {"formula": "SrGeO3", "space_group": "C2/c", "lattice_lengths_A": [12.496, 7.228, 11.258], "face": "(10-1)", "cells_in_the_ending": 1, "outer_planes_before_relaxing": "O₂, Sr₂Ge₂ at 1.3 Å, O₄ at 1.7 Å, O₂ at 1.9 Å", "on_the_relaxed_bare_face": "each element's outermost atom lies at a depth of 0.0 Å for O, 1.1 Å for Sr and 1.3 Å for Ge", "hse06_gap_eV": 5.27, "r2scan_rvv10_gap_without_spin_orbit_coupling_eV": 4.02, "spin_orbit_coupling_included": true, "bare_ionisation_energy_eV": 8.08, "bare_electron_affinity_eV": 2.81}, "film": {"formula": "GaBO3", "space_group": "R-3c", "lattice_lengths_A": [4.572, 4.572, 14.143], "face": "(10-14)", "cells_in_the_ending": 1, "outer_planes_before_relaxing": "O₂, Ga₂B₂O₂ at 0.8 Å, O₂ at 1.6 Å, O₂ at 2.6 Å", "on_the_relaxed_bare_face": "each element's outermost atom lies at a depth of 0.0 Å for O, 0.7 Å for B and 0.9 Å for Ga", "note": "The lattice lengths are the unstrained crystal's, and the bare levels the strained film's.", "hse06_gap_eV": 6.31, "r2scan_rvv10_gap_without_spin_orbit_coupling_eV": 5.06, "spin_orbit_coupling_included": true, "bare_ionisation_energy_eV": 9.35, "bare_electron_affinity_eV": 3.04}, "fit": "3 cells of GaBO₃(10-14) on 1 of SrGeO₃(10-1), with [20-2-1] along [010], in 97.3 Å² and 330 atoms; the film is strained by +2.1% and −1.9% in the plane and +0.0% along its normal", "values": {"valence_offset_eV": -0.85, "conduction_offset_eV": 0.19, "work_of_separation_J_per_m2": 0.81, "shortest_distance_across_A": 1.88, "interface_dipole_eV": 0.42, "alignment": "straddling (type I), with the lower conduction edge in SrGeO₃ and the higher valence edge in SrGeO₃"}, "standard_errors": {}, "definitions": {"valence_offset_eV": "The film's valence edge less the substrate's.", "conduction_offset_eV": "The film's conduction edge less the substrate's.", "work_of_separation_J_per_m2": "The energy to part the interface into two relaxed slabs, with the film still strained.", "shortest_distance_across_A": "The shortest distance between an atom of the substrate and one of the film.", "interface_dipole_eV": "How far joining raises the film's levels against the substrate's, from where a common vacuum level puts them."}, "search": ["the learned potential PET-MAD, with D3's dispersion, relaxed 32 placings, and has a work of separation of 0.81 J/m² for this one", "SrGeO₃ ends, before relaxing and in one cell of its face, in O₂, Sr₂Ge₂ at 1.3 Å, O₄ at 1.7 Å, O₂ at 1.9 Å", "GaBO₃ ends, before relaxing and in one cell of its face, in O₂, Ga₂B₂O₂ at 0.8 Å, O₂ at 1.6 Å, O₂ at 2.6 Å"], "other_endings": [], "bonding": "shortest distance across 1.88 Å (Ga–O, the film's atom first); contacts within 1.17 times their covalent radii and 0.7 Å of both atoms' shortest: Ga–O 2.1 per nm² at 1.88–1.92 Å, O–Sr 3.1 per nm² at 2.51–2.79 Å, B–Sr 1.0 per nm² at 2.89 Å", "structure": {"cell_A": [[7.228, 0.0, 0.0], [0.0, 13.456, 0.0], [0.0, 0.0, 51.2]], "symbols": "O O Sr Sr Ge Ge O O O O O O Sr Sr Ge Ge O O O O O O O O Ge Ge Sr Sr O O O O Sr Sr Ge Ge O O O O O O Sr Sr Ge Ge O O O O O O O O Ge Ge Sr Sr O O O O Sr Sr Ge Ge O O O O O O Sr Sr Ge Ge O O O O O O O O Ge Ge Sr Sr O O O O Sr Sr Ge Ge O O O O O O Sr Sr Ge Ge O O O O O O O O Ge Ge Sr Sr O O O O Ga Ga B B O O O O O O Ga Ga B B O O O O O O Ga Ga B B O O O O O O Ga Ga B B O O O O O O Ga Ga B B O O O O O O Ga Ga B B O O O O O O Ga Ga B B O O O O O O Ga Ga B B O O O O O O Ga Ga B B O O O O O O Ga Ga B B O O O O O O Ga Ga B B O O O O O O Ga Ga B B O O O O O O Ga Ga B B O O O O O O Ga Ga B B O O O O O O Ga Ga B B O O O O O O Ga Ga B B O O O O O O Ga Ga B B O O O O O O Ga Ga B B O O O O O O Ga Ga B B O O O O O O Ga Ga B B O O O O O O Ga Ga B B O O O O", "substrate_atoms": 120, "positions_from_the_learned_potential_A": [[2.7, 3.59, 6.54], [0.89, 10.3, 6.54], [1.97, 8.47, 7.69], [1.65, 1.73, 7.69], [3.21, 4.61, 7.78], [0.4, 11.33, 7.78], [5.85, 11.42, 8.08], [4.99, 4.68, 8.07], [6.72, 2.32, 8.31], [4.13, 9.05, 8.3], [2.81, 6.24, 8.18], [0.81, 12.97, 8.17], [5.49, 0.27, 9.23], [5.35, 6.99, 9.23], [4.81, 10.39, 9.11], [6.03, 3.67, 9.1], [1.11, 10.46, 9.25], [2.51, 3.73, 9.25], [0.65, 7.8, 9.85], [2.96, 1.07, 9.85], [4.06, 11.61, 10.06], [6.78, 4.89, 10.06], [5.05, 2.77, 10.34], [5.79, 9.5, 10.34], [0.34, 9.39, 10.46], [3.27, 2.66, 10.46], [1.72, 5.7, 10.72], [1.89, 12.43, 10.72], [6.57, 13.26, 11.29], [4.28, 6.53, 11.29], [0.68, 10.19, 11.94], [2.93, 3.46, 11.94], [5.46, 4.34, 12.44], [5.39, 11.07, 12.44], [6.88, 0.68, 12.74], [3.97, 7.41, 12.74], [2.17, 7.32, 12.89], [1.44, 0.59, 12.89], [3.18, 11.9, 13.08], [0.44, 5.17, 13.08], [6.53, 2.29, 13.23], [4.32, 9.01, 13.23], [1.81, 9.78, 14.04], [1.81, 3.05, 14.04], [1.12, 6.41, 14.04], [2.49, 13.14, 14.04], [4.71, 6.41, 14.04], [6.13, 13.14, 14.04], [4.32, 3.81, 14.85], [6.53, 10.54, 14.85], [0.44, 7.65, 15.0], [3.18, 0.93, 15.0], [1.44, 12.23, 15.19], [2.17, 5.51, 15.19], [3.97, 5.41, 15.34], [6.88, 12.14, 15.34], [5.39, 1.76, 15.64], [5.46, 8.48, 15.64], [2.94, 9.33, 16.18], [0.68, 2.6, 16.18], [4.29, 6.31, 16.77], [6.55, 13.04, 16.77], [1.84, 0.43, 17.31], [1.77, 7.16, 17.31], [3.26, 10.23, 17.61], [0.35, 3.5, 17.61], [5.79, 3.41, 17.76], [5.06, 10.14, 17.76], [6.79, 7.99, 17.95], [4.05, 1.26, 17.95], [2.91, 11.83, 18.1], [0.7, 5.1, 18.1], [5.42, 5.87, 18.91], [5.42, 12.59, 18.91], [4.74, 2.5, 18.91], [6.11, 9.23, 18.91], [1.1, 2.5, 18.91], [2.52, 9.23, 18.91], [0.7, 13.36, 19.72], [2.91, 6.63, 19.72], [4.05, 3.74, 19.87], [6.79, 10.47, 19.87], [5.06, 8.32, 20.07], [5.79, 1.6, 20.07], [0.35, 1.5, 20.22], [3.26, 8.23, 20.22], [1.77, 11.3, 20.51], [1.84, 4.57, 20.51], [6.51, 5.44, 21.09], [4.31, 12.22, 21.02], [0.68, 2.4, 21.65], [2.92, 9.12, 21.64], [5.45, 9.98, 22.19], [5.41, 3.28, 22.27], [6.9, 6.25, 22.56], [3.95, 13.06, 22.48], [2.17, 12.97, 22.55], [1.45, 6.16, 22.64], [3.23, 4.11, 22.77], [0.36, 10.89, 22.67], [6.59, 7.89, 23.02], [4.29, 1.19, 23.07], [1.73, 1.96, 23.77], [1.88, 8.6, 23.76], [1.08, 12.07, 23.68], [2.55, 5.29, 23.81], [4.64, 12.0, 23.73], [6.2, 5.22, 23.85], [4.3, 9.46, 24.54], [6.63, 2.83, 24.87], [0.37, 13.4, 24.47], [3.27, 6.65, 24.52], [1.61, 4.2, 24.85], [2.05, 11.0, 24.71], [3.8, 11.03, 25.01], [7.11, 4.47, 25.31], [5.39, 7.4, 25.17], [5.53, 0.61, 25.28], [4.19, 12.06, 26.32], [0.12, 6.08, 26.07], [0.87, 12.87, 44.66], [4.49, 0.96, 44.66], [3.65, 2.35, 43.76], [0.04, 2.51, 43.76], [5.41, 0.26, 43.98], [1.8, 0.12, 43.97], [5.44, 12.33, 44.0], [1.83, 1.5, 44.0], [6.37, 0.91, 43.15], [2.75, 12.92, 43.14], [3.94, 1.74, 41.96], [0.32, 12.09, 41.96], [6.65, 0.21, 41.26], [3.04, 0.16, 41.26], [1.24, 2.43, 41.21], [4.86, 2.43, 41.21], [1.25, 1.07, 41.26], [4.86, 12.76, 41.26], [2.16, 12.08, 40.44], [5.77, 1.75, 40.44], [6.97, 12.96, 39.39], [3.36, 0.87, 39.39], [2.45, 2.43, 38.6], [6.07, 2.43, 38.6], [4.26, 0.19, 38.6], [0.64, 0.18, 38.6], [4.25, 12.28, 38.6], [0.65, 1.55, 38.6], [5.17, 0.87, 37.81], [1.55, 12.96, 37.81], [2.75, 1.75, 36.75], [6.37, 12.08, 36.75], [5.47, 0.19, 35.96], [1.85, 0.19, 35.96], [0.05, 2.43, 35.96], [3.66, 2.43, 35.96], [0.04, 1.07, 35.96], [3.66, 12.77, 35.97], [0.95, 12.08, 35.17], [4.56, 1.75, 35.17], [5.77, 12.96, 34.12], [2.16, 0.87, 34.12], [1.25, 2.43, 33.33], [4.87, 2.43, 33.33], [3.06, 0.19, 33.33], [6.68, 0.18, 33.33], [3.06, 12.28, 33.32], [6.68, 1.55, 33.33], [3.97, 0.87, 32.54], [0.35, 12.96, 32.54], [1.54, 1.76, 31.49], [5.17, 12.08, 31.51], [4.27, 0.15, 30.72], [0.68, 0.2, 30.7], [6.07, 2.43, 30.73], [2.45, 2.44, 30.73], [6.08, 1.07, 30.66], [2.46, 12.76, 30.67], [7.02, 12.09, 30.0], [3.37, 1.74, 29.98], [4.6, 12.97, 28.89], [0.98, 0.94, 28.78], [0.09, 11.46, 28.21], [3.71, 11.4, 28.01], [1.89, 0.26, 27.93], [5.54, 0.13, 28.1], [1.85, 12.35, 27.93], [5.47, 1.52, 27.88], [2.81, 0.98, 27.21], [6.5, 12.94, 27.4], [0.87, 3.9, 44.66], [4.49, 5.44, 44.66], [3.65, 6.83, 43.76], [0.04, 7.0, 43.76], [5.41, 4.75, 43.98], [1.8, 4.6, 43.97], [5.44, 3.36, 44.0], [1.83, 5.99, 44.0], [6.37, 5.4, 43.15], [2.75, 3.95, 43.14], [3.94, 6.22, 41.96], [0.32, 3.12, 41.96], [6.65, 4.7, 41.26], [3.04, 4.65, 41.26], [1.24, 6.92, 41.21], [4.86, 6.91, 41.21], [1.25, 5.55, 41.26], [4.86, 3.79, 41.26], [2.16, 3.11, 40.44], [5.77, 6.23, 40.44], [6.97, 3.99, 39.39], [3.36, 5.35, 39.39], [2.45, 6.92, 38.6], [6.07, 6.92, 38.6], [4.26, 4.68, 38.6], [0.64, 4.67, 38.6], [4.25, 3.31, 38.6], [0.65, 6.04, 38.6], [5.17, 5.36, 37.81], [1.55, 3.99, 37.81], [2.75, 6.23, 36.75], [6.37, 3.11, 36.75], [5.47, 4.67, 35.96], [1.85, 4.67, 35.96], [0.05, 6.92, 35.96], [3.66, 6.91, 35.96], [0.04, 5.55, 35.96], [3.66, 3.8, 35.97], [0.95, 3.11, 35.17], [4.56, 6.24, 35.17], [5.77, 3.99, 34.12], [2.16, 5.35, 34.12], [1.25, 6.92, 33.33], [4.87, 6.92, 33.33], [3.06, 4.68, 33.33], [6.68, 4.67, 33.33], [3.06, 3.31, 33.32], [6.68, 6.04, 33.33], [3.97, 5.36, 32.54], [0.35, 3.99, 32.54], [1.54, 6.24, 31.5], [5.16, 3.11, 31.49], [4.28, 4.67, 30.71], [0.64, 4.73, 30.68], [6.08, 6.94, 30.64], [2.45, 6.92, 30.73], [6.05, 5.56, 30.63], [2.45, 3.8, 30.66], [6.98, 3.13, 29.96], [3.37, 6.22, 29.99], [4.55, 3.92, 28.8], [0.94, 5.35, 28.79], [0.04, 2.51, 28.2], [3.59, 2.35, 28.21], [1.89, 4.72, 27.98], [5.41, 4.63, 27.96], [1.82, 3.33, 27.89], [5.35, 5.99, 27.86], [2.85, 5.39, 27.33], [6.36, 3.92, 27.25], [0.87, 8.39, 44.66], [4.49, 9.93, 44.66], [3.65, 11.32, 43.76], [0.04, 11.49, 43.76], [5.41, 9.23, 43.98], [1.8, 9.09, 43.97], [5.44, 7.84, 44.0], [1.83, 10.47, 44.0], [6.37, 9.88, 43.15], [2.75, 8.43, 43.14], [3.94, 10.71, 41.96], [0.32, 7.61, 41.96], [6.65, 9.18, 41.26], [3.04, 9.13, 41.26], [1.24, 11.41, 41.21], [4.86, 11.4, 41.21], [1.25, 10.04, 41.26], [4.86, 8.28, 41.26], [2.16, 7.6, 40.44], [5.77, 10.72, 40.44], [6.97, 8.48, 39.39], [3.36, 9.84, 39.39], [2.45, 11.4, 38.6], [6.07, 11.4, 38.6], [4.26, 9.16, 38.6], [0.64, 9.15, 38.6], [4.25, 7.79, 38.6], [0.65, 10.52, 38.6], [5.17, 9.84, 37.81], [1.55, 8.48, 37.81], [2.75, 10.72, 36.75], [6.37, 7.6, 36.75], [5.47, 9.16, 35.96], [1.85, 9.16, 35.96], [0.05, 11.4, 35.96], [3.66, 11.4, 35.96], [0.04, 10.04, 35.96], [3.66, 8.28, 35.97], [0.95, 7.6, 35.17], [4.56, 10.72, 35.17], [5.77, 8.48, 34.12], [2.16, 9.84, 34.12], [1.25, 11.4, 33.33], [4.87, 11.4, 33.33], [3.06, 9.16, 33.33], [6.68, 9.15, 33.33], [3.06, 7.79, 33.32], [6.68, 10.52, 33.33], [3.97, 9.84, 32.54], [0.35, 8.48, 32.54], [1.56, 10.7, 31.46], [5.17, 7.6, 31.45], [4.28, 9.16, 30.67], [0.65, 9.14, 30.65], [6.09, 11.4, 30.74], [2.47, 11.38, 30.68], [6.08, 10.04, 30.69], [2.45, 8.28, 30.65], [7.0, 7.59, 29.86], [3.4, 10.73, 29.9], [4.57, 8.44, 28.78], [0.98, 9.85, 28.76], [0.11, 6.86, 27.84], [3.58, 6.85, 28.22], [1.93, 9.21, 27.94], [5.55, 9.09, 28.01], [1.89, 7.82, 27.88], [5.6, 10.46, 28.04], [2.84, 9.89, 27.24], [6.39, 8.39, 27.21]], "relaxed_positions_A": [[2.7, 3.59, 6.54], [0.89, 10.3, 6.54], [1.97, 8.47, 7.69], [1.65, 1.73, 7.69], [3.21, 4.61, 7.78], [0.4, 11.33, 7.78], [5.85, 11.42, 8.08], [4.99, 4.68, 8.07], [6.72, 2.32, 8.31], [4.13, 9.05, 8.3], [2.81, 6.24, 8.18], [0.81, 12.97, 8.17], [5.49, 0.27, 9.23], [5.35, 6.99, 9.23], [4.81, 10.39, 9.11], [6.03, 3.67, 9.1], [1.11, 10.46, 9.25], [2.51, 3.73, 9.25], [0.65, 7.8, 9.85], [2.96, 1.07, 9.85], [4.06, 11.61, 10.06], [6.78, 4.89, 10.06], [5.05, 2.77, 10.34], [5.79, 9.5, 10.34], [0.34, 9.39, 10.46], [3.27, 2.66, 10.46], [1.72, 5.7, 10.72], [1.89, 12.43, 10.72], [6.57, 13.26, 11.29], [4.28, 6.53, 11.29], [0.68, 10.19, 11.94], [2.93, 3.46, 11.94], [5.46, 4.34, 12.44], [5.39, 11.07, 12.44], [6.88, 0.68, 12.74], [3.97, 7.41, 12.74], [2.17, 7.32, 12.89], [1.44, 0.59, 12.89], [3.18, 11.9, 13.08], [0.44, 5.17, 13.08], [6.53, 2.29, 13.23], [4.32, 9.01, 13.23], [1.81, 9.78, 14.04], [1.81, 3.05, 14.04], [1.12, 6.41, 14.04], [2.49, 13.14, 14.04], [4.71, 6.41, 14.04], [6.13, 13.14, 14.04], [4.32, 3.81, 14.85], [6.53, 10.54, 14.85], [0.44, 7.65, 15.0], [3.18, 0.93, 15.0], [1.44, 12.23, 15.19], [2.17, 5.51, 15.19], [3.97, 5.41, 15.34], [6.88, 12.14, 15.34], [5.39, 1.76, 15.64], [5.46, 8.48, 15.64], [2.94, 9.33, 16.18], [0.68, 2.6, 16.18], [4.29, 6.31, 16.77], [6.55, 13.04, 16.77], [1.84, 0.43, 17.31], [1.77, 7.16, 17.31], [3.26, 10.23, 17.61], [0.35, 3.5, 17.61], [5.79, 3.41, 17.76], [5.06, 10.14, 17.76], [6.79, 7.99, 17.95], [4.05, 1.26, 17.95], [2.91, 11.83, 18.1], [0.7, 5.1, 18.1], [5.42, 5.87, 18.91], [5.42, 12.59, 18.91], [4.74, 2.5, 18.91], [6.11, 9.23, 18.91], [1.1, 2.5, 18.91], [2.52, 9.23, 18.91], [0.7, 13.36, 19.72], [2.91, 6.63, 19.72], [4.05, 3.74, 19.87], [6.79, 10.47, 19.87], [5.06, 8.32, 20.07], [5.79, 1.6, 20.07], [0.35, 1.5, 20.22], [3.26, 8.23, 20.22], [1.77, 11.3, 20.51], [1.84, 4.57, 20.51], [6.52, 5.42, 21.09], [4.32, 12.2, 21.03], [0.67, 2.4, 21.65], [2.93, 9.13, 21.64], [5.46, 10.0, 22.16], [5.41, 3.29, 22.23], [6.91, 6.26, 22.54], [3.95, 13.07, 22.46], [2.18, 12.98, 22.55], [1.46, 6.17, 22.64], [3.24, 4.11, 22.78], [0.37, 10.88, 22.69], [6.6, 7.9, 23.0], [4.29, 1.21, 23.06], [1.75, 1.97, 23.74], [1.87, 8.62, 23.73], [1.08, 12.09, 23.68], [2.56, 5.31, 23.8], [4.65, 12.04, 23.74], [6.21, 5.24, 23.85], [4.31, 9.48, 24.53], [6.61, 2.84, 24.91], [0.38, 13.42, 24.48], [3.27, 6.67, 24.53], [1.6, 4.23, 24.85], [2.06, 11.03, 24.73], [3.81, 11.05, 25.0], [7.11, 4.49, 25.29], [5.39, 7.43, 25.14], [5.53, 0.63, 25.26], [4.19, 12.06, 26.34], [0.09, 6.08, 26.1], [0.86, 12.86, 44.68], [4.48, 0.94, 44.68], [3.64, 2.34, 43.78], [0.03, 2.5, 43.78], [5.4, 0.25, 44.0], [1.79, 0.1, 43.99], [5.43, 12.32, 44.02], [1.82, 1.49, 44.02], [6.36, 0.9, 43.16], [2.74, 12.91, 43.16], [3.93, 1.73, 41.98], [0.31, 12.08, 41.97], [6.64, 0.2, 41.28], [3.03, 0.15, 41.27], [1.23, 2.42, 41.22], [4.85, 2.41, 41.22], [1.24, 1.06, 41.28], [4.85, 12.75, 41.28], [2.15, 12.07, 40.46], [5.76, 1.74, 40.46], [6.96, 12.95, 39.41], [3.35, 0.86, 39.41], [2.44, 2.42, 38.62], [6.06, 2.42, 38.62], [4.25, 0.18, 38.62], [0.63, 0.17, 38.62], [4.24, 12.27, 38.61], [0.64, 1.54, 38.62], [5.16, 0.86, 37.83], [1.54, 12.95, 37.83], [2.74, 1.74, 36.77], [6.36, 12.07, 36.77], [5.46, 0.18, 35.98], [1.84, 0.18, 35.98], [0.04, 2.42, 35.98], [3.65, 2.42, 35.98], [0.03, 1.05, 35.98], [3.66, 12.76, 35.98], [0.94, 12.07, 35.19], [4.55, 1.74, 35.19], [5.76, 12.95, 34.13], [2.15, 0.86, 34.14], [1.25, 2.42, 33.35], [4.86, 2.42, 33.34], [3.05, 0.18, 33.34], [6.67, 0.17, 33.35], [3.05, 12.27, 33.34], [6.67, 1.54, 33.35], [3.96, 0.86, 32.56], [0.34, 12.95, 32.55], [1.53, 1.74, 31.52], [5.16, 12.07, 31.53], [4.26, 0.14, 30.73], [0.67, 0.19, 30.71], [6.06, 2.42, 30.75], [2.44, 2.43, 30.76], [6.07, 1.06, 30.69], [2.45, 12.75, 30.7], [7.01, 12.08, 30.02], [3.37, 1.73, 30.01], [4.59, 12.96, 28.92], [0.96, 0.93, 28.82], [0.07, 11.45, 28.23], [3.69, 11.39, 28.02], [1.88, 0.25, 27.96], [5.53, 0.12, 28.11], [1.84, 12.33, 27.97], [5.45, 1.51, 27.91], [2.8, 0.97, 27.25], [6.49, 12.93, 27.42], [0.86, 3.89, 44.68], [4.48, 5.43, 44.68], [3.64, 6.82, 43.78], [0.03, 6.99, 43.78], [5.4, 4.73, 44.0], [1.79, 4.59, 43.99], [5.43, 3.35, 44.02], [1.82, 5.98, 44.02], [6.36, 5.39, 43.16], [2.74, 3.94, 43.16], [3.93, 6.21, 41.98], [0.31, 3.11, 41.97], [6.64, 4.69, 41.28], [3.03, 4.64, 41.27], [1.23, 6.91, 41.22], [4.85, 6.9, 41.22], [1.24, 5.54, 41.28], [4.85, 3.78, 41.28], [2.15, 3.1, 40.46], [5.76, 6.22, 40.46], [6.96, 3.98, 39.41], [3.35, 5.34, 39.41], [2.44, 6.9, 38.62], [6.06, 6.91, 38.62], [4.25, 4.67, 38.62], [0.63, 4.66, 38.62], [4.24, 3.3, 38.61], [0.64, 6.03, 38.62], [5.16, 5.34, 37.83], [1.54, 3.98, 37.83], [2.74, 6.22, 36.77], [6.36, 3.1, 36.77], [5.46, 4.66, 35.98], [1.84, 4.66, 35.98], [0.04, 6.91, 35.98], [3.65, 6.9, 35.98], [0.03, 5.54, 35.98], [3.66, 3.78, 35.98], [0.94, 3.1, 35.19], [4.55, 6.23, 35.19], [5.76, 3.98, 34.13], [2.15, 5.34, 34.14], [1.25, 6.9, 33.35], [4.86, 6.91, 33.34], [3.05, 4.67, 33.34], [6.67, 4.66, 33.35], [3.05, 3.3, 33.34], [6.67, 6.03, 33.35], [3.96, 5.34, 32.56], [0.34, 3.98, 32.55], [1.53, 6.23, 31.53], [5.15, 3.1, 31.52], [4.27, 4.65, 30.73], [0.64, 4.71, 30.69], [6.07, 6.92, 30.67], [2.44, 6.91, 30.76], [6.05, 5.54, 30.67], [2.44, 3.79, 30.69], [6.97, 3.12, 29.99], [3.36, 6.21, 30.02], [4.53, 3.91, 28.85], [0.94, 5.35, 28.83], [0.03, 2.5, 28.22], [3.59, 2.34, 28.24], [1.89, 4.71, 28.01], [5.41, 4.61, 28.0], [1.82, 3.32, 27.93], [5.35, 5.98, 27.93], [2.85, 5.37, 27.36], [6.36, 3.91, 27.31], [0.86, 8.38, 44.68], [4.48, 9.92, 44.68], [3.64, 11.31, 43.78], [0.03, 11.47, 43.78], [5.4, 9.22, 44.0], [1.79, 9.08, 43.99], [5.43, 7.83, 44.02], [1.82, 10.46, 44.02], [6.36, 9.87, 43.16], [2.74, 8.42, 43.16], [3.93, 10.7, 41.98], [0.31, 7.6, 41.97], [6.64, 9.17, 41.28], [3.03, 9.12, 41.27], [1.23, 11.39, 41.22], [4.85, 11.39, 41.22], [1.24, 10.03, 41.28], [4.85, 8.27, 41.28], [2.15, 7.59, 40.46], [5.76, 10.71, 40.46], [6.96, 8.46, 39.41], [3.35, 9.83, 39.41], [2.44, 11.39, 38.62], [6.06, 11.39, 38.62], [4.25, 9.15, 38.62], [0.63, 9.14, 38.62], [4.24, 7.78, 38.61], [0.64, 10.51, 38.62], [5.16, 9.83, 37.83], [1.54, 8.47, 37.83], [2.74, 10.71, 36.77], [6.36, 7.58, 36.77], [5.46, 9.15, 35.98], [1.84, 9.15, 35.98], [0.04, 11.39, 35.98], [3.65, 11.39, 35.98], [0.03, 10.03, 35.98], [3.66, 8.27, 35.98], [0.94, 7.59, 35.19], [4.55, 10.71, 35.19], [5.76, 8.46, 34.13], [2.15, 9.83, 34.14], [1.25, 11.39, 33.35], [4.86, 11.39, 33.34], [3.05, 9.15, 33.34], [6.67, 9.14, 33.35], [3.05, 7.78, 33.34], [6.67, 10.51, 33.35], [3.96, 9.83, 32.56], [0.34, 8.47, 32.55], [1.55, 10.69, 31.49], [5.17, 7.59, 31.48], [4.27, 9.15, 30.68], [0.64, 9.13, 30.67], [6.08, 11.39, 30.76], [2.46, 11.37, 30.71], [6.07, 10.03, 30.72], [2.44, 8.27, 30.68], [6.99, 7.57, 29.89], [3.39, 10.72, 29.93], [4.56, 8.43, 28.82], [0.96, 9.84, 28.8], [0.08, 6.83, 27.87], [3.58, 6.84, 28.24], [1.91, 9.19, 27.98], [5.54, 9.08, 28.04], [1.87, 7.8, 27.92], [5.58, 10.45, 28.07], [2.84, 9.86, 27.29], [6.38, 8.38, 27.24]], "largest_force_eV_per_A": 0.06}, "notes_on_the_results": {"warnings": ["The joined cell has rearranged, moving an atom of O in SrGeO₃ by 1.2 Å, and another search could end elsewhere."]}, "run_times": ["structure search with the learned potential PET-MAD and D3 (330 atoms): 1,748 s on 16 vCPUs (AMD EPYC).", "r²SCAN+rVV10 potentials and edges of a bulk crystal in our DFT code, 2 runs (10 to 30 atoms): 4 to 19 s each on 16 vCPUs (AMD EPYC).", "HSE06 band edges of a bulk crystal in our DFT code (30 atoms): 25 s on 60 vCPUs (Intel Xeon).", "HSE06 band edges of a bulk crystal in our DFT code (10 atoms): 15 s on 16 vCPUs (Intel Xeon).", "r²SCAN+rVV10 relaxation of a slab in our DFT code, 3 runs (120 to 330 atoms): 80 to 1,035 s each on 16 vCPUs (AMD EPYC).", "r²SCAN+rVV10 single point of a slab in our DFT code (330 atoms): 1,075 s on 60 vCPUs (Intel Xeon).", "r²SCAN+rVV10 single point of a slab in our DFT code, 2 runs (120 to 210 atoms): 72 to 96 s each on 16 vCPUs (AMD EPYC)."]}